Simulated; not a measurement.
{"series": "On bare NiO(100), a reagent converts the oxide: one Ni atom leaves with CH₃ ligands, and the rest of the reagent stays", "what_changes": "the reagent", "about": "These values are gathered from the members' own records, and the series may have further members that aren't given here. A pair of members is compared in the methods that have both. The methods disagree on it if two put it in opposite orders, each by more than any stated margin, and it's otherwise too close to tell if one is within that margin. Signs are counted likewise. A percentage is null where the mean size is within the margin. Agreement between methods doesn't show that they're right.", "quantities": [{"quantity": "the energy of the conversion, in eV", "methods_and_checks": ["A model of a step in thermal atomic layer etching. Materials and reagents are varied systematically, so this pair needn't be a known or workable etch. Each value is the energy of its equation's right side less the left, so a large positive one is a very unfavourable step. What isn't in square brackets is a gas. Each gas is the one written molecule, though some would condense or form dimers, as those of Al and Ga do strongly. A conversion counts from the free reagent and the bare surface, so it includes the binding of all that stays. The merely adsorbed reagent may lie far lower, so a negative value doesn't show that the oxide is etched. Plane-wave PAW DFT, with no zero-point terms. Learned potentials proposed the structures, r²SCAN+rVV10 converged them, and any other method is a single point on those. RPBE has no dispersion term, so can put a state that dispersion binds, as it does a large adsorbed molecule, far too high. This sort of step hasn't been checked against measurements on surfaces. With two or more ligands on the atom, one search alone can miss a far lower form. "], "members": [{"member": "Al(CH₃)₃", "note": "[surface] + Al(CH₃)₃ → [converted surface, 1 CH₃] + Ni(CH₃)₂. In r²SCAN+rVV10 another spin of Ni(CH₃)₂ lies within 0.3 eV, which the other methods didn't calculate and may prefer. The Ni ion's spin changes, on which methods differ much. HSE06-D3(BJ) is less sure here.", "r²SCAN+rVV10": -0.37, "HSE06-D3(BJ)": -0.24, "rev-vdW-DF2": -1.26, "RPBE": -0.96, "ωB97M-V": -0.21}, {"member": "B(CH₃)₃", "note": "[surface] + B(CH₃)₃ → [converted surface, 1 CH₃] + Ni(CH₃)₂. In r²SCAN+rVV10 another spin of Ni(CH₃)₂ lies within 0.3 eV, which the other methods didn't calculate and may prefer. The Ni ion's spin changes, on which methods differ much. HSE06-D3(BJ) is less sure here.", "r²SCAN+rVV10": 2.49, "HSE06-D3(BJ)": 2.81, "rev-vdW-DF2": 1.03, "RPBE": 1.17, "ωB97M-V": 2.87}, {"member": "Ga(CH₃)₃", "note": "[surface] + Ga(CH₃)₃ → [converted surface, 1 CH₃] + Ni(CH₃)₂. In r²SCAN+rVV10 another spin of Ni(CH₃)₂ lies within 0.3 eV, which the other methods didn't calculate and may prefer. The Ni ion's spin changes, on which methods differ much. HSE06-D3(BJ) is less sure here.", "r²SCAN+rVV10": 1.21, "HSE06-D3(BJ)": 1.46, "rev-vdW-DF2": 0.3, "RPBE": 0.62, "ωB97M-V": 1.52}], "agreement": {"margin": 0.03, "all methods but RPBE": {"on_each_member's_sign": {"agree": 3, "disagree": 0}, "on_each_pair's_order": {"agree": 3, "disagree": 0}}, "all methods": {"on_each_member's_sign": {"agree": 3, "disagree": 0}, "on_each_pair's_order": {"agree": 3, "disagree": 0}}, "HSE06-D3(BJ) against r²SCAN+rVV10": {"on_each_member's_sign": {"agree": 3, "disagree": 0}, "on_each_pair's_order": {"agree": 3, "disagree": 0}, "mean_difference": 0.233, "mean_absolute_difference_as_percent_of_the_mean_size": 17.2, "mean_absolute_difference_in_changes_between_members_as_percent_of_their_mean_size": 6.6}, "rev-vdW-DF2 against r²SCAN+rVV10": {"on_each_member's_sign": {"agree": 3, "disagree": 0}, "on_each_pair's_order": {"agree": 3, "disagree": 0}, "mean_difference": -1.09, "mean_absolute_difference_as_percent_of_the_mean_size": 80.1, "mean_absolute_difference_in_changes_between_members_as_percent_of_their_mean_size": 19.9}, "ωB97M-V against r²SCAN+rVV10": {"on_each_member's_sign": {"agree": 3, "disagree": 0}, "on_each_pair's_order": {"agree": 3, "disagree": 0}, "mean_difference": 0.283, "mean_absolute_difference_as_percent_of_the_mean_size": 20.9, "mean_absolute_difference_in_changes_between_members_as_percent_of_their_mean_size": 7.7}, "RPBE against r²SCAN+rVV10": {"on_each_member's_sign": {"agree": 3, "disagree": 0}, "on_each_pair's_order": {"agree": 3, "disagree": 0}, "mean_difference": -0.833, "mean_absolute_difference_as_percent_of_the_mean_size": 61.4, "mean_absolute_difference_in_changes_between_members_as_percent_of_their_mean_size": 25.5}}}]}